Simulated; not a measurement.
{"material": "amorphous Si₅₁Al₄₉ oxynitride with 8% N", "family": "silicate, aluminate and oxynitride glasses", "design": {"Al": 49, "Mg": 0, "Sr": 0, "La": 0, "Y": 0, "Sc": 0, "Ta": 0, "Ti": 0, "nitrogen": 8}, "nominal_atomic_percent": {"Si": 18.98, "Al": 18.23, "O": 57.77, "N": 5.02}, "method": "One small cell of this glass, which a learned potential quenched from the melt. r²SCAN in the DFT code relaxed the atoms without spin, in a cell whose volume the potential had set, and HSE06 was run on the result. A gap lies between a cell's highest filled and lowest empty levels at Γ, so tail and defect states count. The formation energy is from the elements' crystals and O₂ and N₂ molecules, with no correction. The quench is many orders of magnitude faster than any real melt's, and the glass has no hydrogen or pores, so a deposited film may be denser or lighter. This composition may crystallise, unmix or lose nitrogen when it is really melted.", "check_against_measurements": "None of these values has been checked against measurements.", "atoms_in_the_cell": {"Al": 14, "N": 4, "O": 45, "Si": 15}, "shows_crystalline_order": false, "formation_energy_ev_per_atom": -2.812, "r2scan_gap_ev": 3.574, "hse06_gap_ev": 4.533, "relaxation": {"converged": true, "steps": 5, "energy_change_ev": -0.077, "largest_force_left_ev_per_angstrom": 0.052}, "structure_from_the_learned_potential": {"cubic_cell_side_angstrom": 10.038, "positions_angstrom": {"Al": [[0.767, 7.147, 1.938], [8.16, 7.511, 1.19], [2.276, 8.77, 7.626], [4.535, 8.887, 9.267], [8.39, 0.455, 0.683], [8.981, 9.169, 3.524], [6.216, 4.877, 2.586], [1.38, 2.097, 6.948], [1.706, 0.198, 5.097], [0.91, 7.41, 4.943], [1.441, 9.529, 0.061], [6.579, 7.288, 4.536], [3.213, 3.167, 5.284], [7.629, 8.285, 8.326]], "N": [[4.462, 5.774, 2.52], [5.324, 8.154, 3.484], [2.486, 4.213, 3.925], [1.578, 2.12, 5.097]], "O": [[9.673, 3.988, 3.972], [8.451, 0.254, 2.359], [9.047, 3.077, 1.141], [5.623, 0.167, 8.828], [9.863, 2.58, 7.46], [2.875, 3.296, 7.163], [1.769, 0.356, 6.912], [6.715, 4.309, 1.008], [6.668, 6.798, 1.682], [0.406, 9.177, 4.491], [8.805, 7.02, 8.068], [6.1, 7.47, 8.622], [7.257, 1.79, 10.012], [1.847, 5.538, 1.437], [7.694, 9.557, 7.151], [8.168, 4.022, 8.84], [5.918, 6.968, 6.077], [1.78, 6.77, 3.458], [8.204, 4.232, 6.145], [5.432, 9.66, 5.663], [9.182, 7.647, 2.647], [1.056, 2.312, 2.474], [1.338, 3.272, 0.022], [9.622, 6.322, 5.158], [3.13, 9.684, 4.338], [2.913, 9.708, 9.187], [4.534, 8.15, 0.801], [0.178, 0.887, 0.283], [5.04, 2.783, 8.696], [7.238, 1.324, 5.007], [1.412, 8.645, 1.48], [1.12, 5.657, 8.857], [4.814, 2.587, 5.359], [7.706, 8.736, 4.71], [3.414, 4.578, 9.535], [3.883, 7.848, 7.856], [8.022, 8.888, 10.037], [0.881, 8.333, 8.833], [7.371, 5.687, 4.005], [7.2, 2.113, 7.481], [1.814, 7.792, 6.297], [4.735, 5.239, 7.504], [6.34, 3.342, 3.4], [5.235, 0.893, 3.381], [9.612, 6.69, 0.495]], "Si": [[5.138, 6.826, 7.451], [5.934, 2.089, 4.274], [1.903, 4.789, 9.983], [2.838, 5.538, 2.934], [1.076, 3.203, 3.856], [6.182, 1.638, 8.649], [7.752, 3.436, 0.244], [4.051, 3.95, 8.191], [8.398, 3.236, 7.41], [5.111, 7.326, 2.036], [8.725, 5.048, 4.83], [0.068, 6.901, 8.958], [7.044, 9.904, 5.735], [4.707, 9.573, 4.154], [0.443, 2.384, 1.006]]}}, "structure_relaxed_by_dft": {"cubic_cell_side_angstrom": 10.038, "positions_angstrom": {"Al": [[0.765, 7.165, 1.951], [8.158, 7.509, 1.2], [2.28, 8.768, 7.624], [4.523, 8.894, 9.288], [8.366, 0.454, 0.703], [8.985, 9.179, 3.532], [6.204, 4.876, 2.581], [1.389, 2.088, 6.925], [1.722, 0.191, 5.078], [0.915, 7.413, 4.956], [1.44, 9.501, 0.076], [6.574, 7.304, 4.548], [3.229, 3.128, 5.233], [7.631, 8.287, 8.322]], "N": [[4.456, 5.773, 2.525], [5.337, 8.169, 3.474], [2.486, 4.192, 3.898], [1.572, 2.106, 5.075]], "O": [[9.669, 4.003, 3.981], [8.44, 0.265, 2.373], [9.013, 3.061, 1.171], [5.61, 0.179, 8.83], [9.871, 2.571, 7.449], [2.885, 3.294, 7.124], [1.792, 0.348, 6.896], [6.693, 4.325, 0.977], [6.66, 6.785, 1.679], [0.417, 9.163, 4.492], [8.807, 7.016, 8.068], [6.11, 7.471, 8.641], [7.236, 1.795, 10.017], [1.847, 5.533, 1.428], [7.706, 9.557, 7.147], [8.187, 4.008, 8.851], [5.921, 6.976, 6.093], [1.776, 6.762, 3.455], [8.205, 4.235, 6.16], [5.437, 9.67, 5.655], [9.174, 7.651, 2.654], [1.042, 2.302, 2.477], [1.305, 3.266, 0.026], [9.625, 6.326, 5.199], [3.145, 9.7, 4.317], [2.899, 9.725, 9.193], [4.503, 8.15, 0.813], [0.165, 0.88, 0.297], [5.031, 2.787, 8.676], [7.258, 1.326, 5.008], [1.42, 8.66, 1.512], [1.101, 5.644, 8.86], [4.839, 2.591, 5.323], [7.71, 8.746, 4.715], [3.391, 4.556, 9.524], [3.895, 7.867, 7.875], [8.032, 8.889, 0.002], [0.896, 8.314, 8.841], [7.372, 5.701, 4.02], [7.197, 2.115, 7.49], [1.851, 7.775, 6.292], [4.727, 5.252, 7.503], [6.392, 3.334, 3.374], [5.268, 0.896, 3.365], [9.616, 6.704, 0.504]], "Si": [[5.146, 6.844, 7.466], [5.966, 2.088, 4.249], [1.886, 4.777, 9.982], [2.835, 5.531, 2.932], [1.061, 3.205, 3.855], [6.171, 1.64, 8.65], [7.739, 3.435, 0.255], [4.04, 3.957, 8.17], [8.406, 3.23, 7.414], [5.106, 7.329, 2.036], [8.722, 5.062, 4.845], [0.061, 6.898, 8.963], [7.044, 9.912, 5.736], [4.719, 9.59, 4.141], [0.412, 2.369, 1.015]]}}, "run_times": ["a learned potential's quench at 7 K/ps in LAMMPS, 4 melts to a run, 4 runs (398 to 403 atoms): 4,338 to 4,440 s each on 4 vCPUs (AMD EPYC).", "a learned potential's quench of 6 small cells in LAMMPS (78 atoms): 252 s on 4 vCPUs (AMD EPYC).", "r²SCAN relaxation, 6 runs (78 to 83 atoms): 14 to 49 s each on 16 vCPUs (AMD EPYC, Intel Xeon).", "r²SCAN single point, 6 runs (78 to 83 atoms): 5 to 19 s each on 16 vCPUs (AMD EPYC, Intel Xeon).", "HSE06 single point, 6 runs (78 to 83 atoms): 11 to 47 s each on 16 vCPUs (AMD EPYC, Intel Xeon)."]}